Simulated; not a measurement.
{"material": "C2/c Li₃TaO₄(001) on Fd-3m MgAl₂O₄(100)", "family": "junctions of semiconductors and insulators", "design": {"substrate": "MgAl2O4", "film": "Li3TaO4", "fit": 1}, "method": "One abrupt interface between two stoichiometric slabs in vacuum, at 0 K, with the film strained to the substrate. Indices are on the axes of each space group's standard setting. Each crystal was relaxed beforehand in r²SCAN+rVV10 in VASP. The learned potential PET-MAD ranked its faces and endings, and with D3 chose the arrangement, and but for magnetic metals and some other magnets set the film's thinning and inner displacements and each slab's far face, which DFT holds as they are. r²SCAN+rVV10 in our DFT code (PAW, 480 eV, dipole correction) relaxed up to 6 Å on each side of the interface, and the same atoms of each slab alone, for up to three pairs of endings. The values are those of the pair with the highest work of separation less the cost of its two cuts, which is the potential's less what the bare slabs gain in DFT. That pair's bare substrate is then looked up in a table, made once beforehand, of the slabs that this library's calculations relaxed for the same cut of that face. The lowest in the same cell and on the same k-mesh is taken, unless one on another mesh, or in a smaller cell that tiles this one, is clearly lower. Any with more paired anions is passed over. The table's slab is run as it stands, in this cell and on this k-mesh, and here it's 0.81 J/m² lower than the search's own. So the work of separation, the substrate's bare levels and the dipole are that slab's. The bare film is the search's own, and may not be its lowest. The field that carries the joined cell's band edges to the interface is still fitted with the search's own slab. Band edges are those of the unstrained bulk crystals in HSE06, plus any spin–orbit shift, lined up by the atoms' potentials in each slab's middle, and followed to the interface along any field there. The spin–orbit shifts of Li₃TaO₄ are HSE06's own, on that build. They're how far the whole zone's edges move, against the mean potential, when the coupling is turned on.", "check_against_measurements": {"summary": "The valence offsets were compared with published measurements on 103 pairs, whatever face was measured, and the conduction offsets on 40, many of them derived from measured gaps. They were 0.91 and 0.93 eV off (root mean square). Half of the valence offsets were within 0.38 eV, but 19 missed by over 1 eV, and the worst by 3.9 eV. Sorted afterwards, those with a face that is said to be made neutral by a partly filled plane, or with a warning of a field, did no better than predicting no change, and those with a gap of over 6 eV were about 1.2 eV off. The work and the dipole are unchecked. About a fifth of the library was added after this comparison: most of its magnets, ordered alloys and semimetals, every crystal of over 24 atoms, and those with Pr, Nd or a noble gas.", "properties": {"valence offset": {"bar": "missed, with a mean error in a change of 0.92 eV, against a bar of 0.35 and 1.76 for predicting no change", "least_change_taken_as_resolved": "0.95 eV"}, "conduction offset": {"bar": "missed, with a mean error in a change of 0.70 eV, against a bar of 0.35 and 1.42 for predicting no change", "least_change_taken_as_resolved": "0.95 eV"}}}, "known_limit": "Our DFT code often warns that a k-mesh, which is shifted off Γ, lacks the crystal's symmetry. For 107 bulk crystals with that warning, the HSE06 gaps were within 0.1 eV of VASP's. Its effect on the slabs is untested.", "warnings": ["Only those faces of Li₃TaO₄ that have small cells were tried, so it may have one of lower energy.", "Nothing tests how far the two crystals would react in time, or whether this interface could be grown. Other faces, endings or oxygen contents can give very different values."], "caution": "Some of these results are doubtful; see the notes after them.", "substrate": {"formula": "MgAl2O4", "space_group": "Fd-3m", "lattice_lengths_A": [8.062, 8.062, 8.062], "face": "(100)", "cells_in_the_ending": 1, "outer_planes_before_relaxing": "AlO₂, Mg at 1.1 Å, Al₂O₄ at 2.1 Å (the cut goes through a plane of Al₂O₄, and leaves it partly filled, with AlO₂)", "on_the_relaxed_bare_face": "each element's outermost atom lies at a depth of 0.0 Å for O, 1.0 Å for Al and 1.2 Å for Mg", "hse06_gap_eV": 7.27, "r2scan_rvv10_gap_without_spin_orbit_coupling_eV": 6.22, "spin_orbit_coupling_included": false, "bare_ionisation_energy_eV": 8.99, "bare_electron_affinity_eV": 1.72}, "film": {"formula": "Li3TaO4", "space_group": "C2/c", "lattice_lengths_A": [8.431, 8.459, 9.246], "face": "(001)", "cells_in_the_ending": 1, "outer_planes_before_relaxing": "Li₃TaO₄, Li₃TaO₄ at 2.2 Å", "on_the_relaxed_bare_face": "each element's outermost atom lies at a depth of 0.0 Å for O, 0.2 Å for Li and 0.8 Å for Ta", "note": "The lattice lengths are the unstrained crystal's, and the bare levels the strained film's.", "hse06_gap_eV": 6.16, "r2scan_rvv10_gap_without_spin_orbit_coupling_eV": 5.12, "spin_orbit_coupling_included": true, "bare_ionisation_energy_eV": 7.74, "bare_electron_affinity_eV": 1.58}, "fit": "1 cell of Li₃TaO₄(001) on 1 of MgAl₂O₄(100), with [110] along [011], in 32.5 Å² and 143 atoms; the film is strained by −4.4% and −4.7% in the plane and +5.0% along its normal", "values": {"valence_offset_eV": null, "conduction_offset_eV": null, "work_of_separation_J_per_m2": null, "shortest_distance_across_A": null, "interface_dipole_eV": null, "alignment": null}, "standard_errors": {"valence_offset_eV": null, "conduction_offset_eV": null, "interface_dipole_eV": null}, "definitions": {"valence_offset_eV": "The film's valence edge less the substrate's.", "conduction_offset_eV": "The film's conduction edge less the substrate's.", "work_of_separation_J_per_m2": "The energy to part the interface into two relaxed slabs, with the film still strained.", "shortest_distance_across_A": "The shortest distance between an atom of the substrate and one of the film.", "interface_dipole_eV": "How far joining raises the film's levels against the substrate's, from where a common vacuum level puts them.", "standard_errors": "Rough allowances for tied endings or joined cells, a field in a slab, charge in r²SCAN's bands or a semimetal's gap on the k-mesh. They aren't statistical, and leave out the method's own error."}, "search": ["MgAl₂O₄ ends, before relaxing and in one cell of its face, in AlO₂, Mg at 1.1 Å, Al₂O₄ at 2.1 Å (the cut goes through a plane of Al₂O₄, and leaves it partly filled, with AlO₂)", "Li₃TaO₄ ends, before relaxing and in one cell of its face, in Li₃TaO₄, Li₃TaO₄ at 2.2 Å"], "other_endings": null, "bonding": null, "structure": {"cell_A": [[5.7, 0.0, 0.0], [0.0, 5.7, 0.0], [0.0, 0.0, 56.0]], "symbols": "O Al O Mg O O Al Al O O Mg O O Al Al O O Mg O O Al Al O O Mg O O Al Al O O Mg O O Al Al O O Mg O O Al Al O O Mg O O Al Al O O Mg O O Al Al O O Mg O Al O Li O O Li Ta O Li O O Li O Ta Li O O Li Li O O Li Ta O Li O O Li O Ta Li O O Li Li O O Li Ta O Li O O Li O Ta Li O O Li Li O O Li Ta O Li O O Li O Ta Li O O Li Li O O Li Ta O Li O O Li O Ta Li O O Li", "substrate_atoms": 63, "positions_from_the_learned_potential_A": [[1.28, 3.2, 7.5], [5.66, 3.94, 8.13], [4.09, 4.57, 8.05], [2.75, 3.1, 8.67], [5.61, 1.12, 9.74], [0.09, 4.37, 9.87], [4.18, 5.61, 9.78], [1.35, 0.05, 10.11], [2.71, 4.44, 10.12], [2.79, 1.27, 9.85], [0.01, 2.7, 10.91], [1.56, 0.08, 11.91], [4.09, 0.01, 11.79], [2.87, 1.45, 11.94], [2.83, 4.28, 11.96], [4.12, 2.85, 12.04], [1.57, 2.84, 12.06], [5.64, 5.7, 12.96], [2.85, 4.12, 13.85], [2.85, 1.58, 13.85], [1.43, 2.85, 13.96], [4.28, 2.85, 13.96], [0.0, 1.58, 14.07], [5.7, 4.12, 14.07], [2.85, -0.0, 14.97], [4.43, 2.85, 15.87], [1.27, 2.85, 15.87], [-0.0, 4.28, 15.97], [-0.0, 1.43, 15.97], [1.27, -0.0, 16.08], [4.43, -0.0, 16.08], [2.85, 2.85, 16.98], [5.7, 1.27, 17.88], [5.7, 4.43, 17.88], [4.28, -0.0, 17.99], [1.43, -0.0, 17.99], [2.85, 4.43, 18.1], [2.85, 1.27, 18.1], [5.7, 2.85, 19.0], [1.58, -0.0, 19.9], [4.12, -0.0, 19.9], [2.85, 1.43, 20.01], [2.85, 4.28, 20.01], [4.12, 2.85, 20.11], [1.58, 2.85, 20.11], [5.7, 5.64, 21.0], [2.85, 4.13, 21.94], [2.86, 1.57, 21.91], [1.42, 2.83, 21.99], [4.26, 2.87, 22.03], [5.63, 1.55, 22.05], [0.0, 4.09, 22.16], [2.94, 0.02, 23.11], [4.44, 2.79, 24.07], [1.26, 2.71, 23.8], [0.09, 4.19, 24.18], [5.66, 1.33, 23.85], [1.32, 0.12, 24.26], [4.57, 5.6, 24.18], [2.66, 2.81, 25.11], [1.01, 3.99, 25.87], [1.66, 5.6, 26.11], [2.79, 1.26, 26.19], [1.6, 5.62, 48.22], [0.53, 1.52, 48.5], [2.95, 3.96, 48.4], [4.38, 5.28, 47.83], [1.58, 2.86, 47.73], [0.23, 4.16, 47.74], [4.51, 2.64, 48.27], [3.13, 1.3, 47.56], [1.67, 2.65, 45.8], [0.27, 1.12, 45.4], [4.49, 5.52, 45.61], [3.12, 1.07, 45.63], [0.2, 4.22, 45.62], [1.71, 5.54, 45.47], [4.45, 2.65, 45.34], [3.03, 4.08, 45.28], [1.67, 2.62, 43.31], [3.11, 1.3, 43.56], [0.22, 4.05, 43.4], [1.55, 5.52, 43.39], [4.68, 2.66, 43.37], [0.22, 1.26, 43.33], [4.6, 5.51, 43.32], [3.12, 4.07, 43.2], [4.44, 2.68, 41.37], [2.98, 1.24, 41.26], [1.68, 5.5, 41.25], [2.89, 4.09, 41.21], [0.36, 1.23, 41.2], [1.64, 2.71, 41.16], [4.47, 5.46, 41.04], [0.2, 4.1, 41.13], [4.51, 2.68, 39.13], [3.12, 4.12, 39.21], [0.2, 1.21, 39.09], [1.65, 2.52, 39.05], [4.49, 5.69, 39.04], [3.11, 1.24, 39.01], [1.64, 5.61, 38.99], [0.2, 4.13, 38.88], [4.52, 5.46, 37.05], [3.07, 3.99, 36.93], [1.61, 2.65, 36.92], [0.23, 3.9, 36.89], [3.07, 1.37, 36.88], [4.51, 2.68, 36.84], [1.59, 5.47, 36.72], [0.21, 1.21, 36.81], [4.51, 5.5, 34.8], [0.25, 4.14, 34.89], [3.07, 1.19, 34.77], [4.36, 2.67, 34.73], [1.82, 5.51, 34.72], [3.04, 4.1, 34.68], [1.74, 2.65, 34.67], [0.28, 1.21, 34.56], [1.59, 5.53, 32.74], [0.11, 4.1, 32.55], [4.5, 2.63, 32.61], [0.04, 1.24, 32.57], [3.19, 4.08, 32.56], [4.5, 5.55, 32.53], [1.62, 2.58, 32.41], [3.05, 1.24, 32.55], [1.67, 5.54, 30.5], [0.26, 1.26, 30.57], [3.04, 4.09, 30.44], [4.5, 5.41, 30.38], [1.63, 2.85, 30.4], [0.25, 4.09, 30.44], [4.49, 2.78, 30.38], [3.02, 1.26, 30.18], [1.64, 2.62, 28.46], [0.26, 1.12, 28.5], [4.47, 5.57, 28.25], [3.23, 1.25, 28.17], [0.22, 3.98, 27.84], [1.65, 5.57, 27.91], [4.44, 2.67, 28.09], [3.17, 4.15, 28.43]], "relaxed_positions_A": [[1.28, 3.2, 7.5], [5.66, 3.94, 8.13], [4.09, 4.57, 8.05], [2.75, 3.1, 8.67], [5.61, 1.12, 9.74], [0.09, 4.37, 9.87], [4.18, 5.61, 9.78], [1.35, 0.05, 10.11], [2.71, 4.44, 10.12], [2.79, 1.27, 9.85], [0.01, 2.7, 10.91], [1.56, 0.08, 11.91], [4.09, 0.01, 11.79], [2.87, 1.45, 11.94], [2.83, 4.28, 11.96], [4.12, 2.85, 12.04], [1.57, 2.84, 12.06], [5.64, 5.7, 12.96], [2.85, 4.12, 13.85], [2.85, 1.58, 13.85], [1.43, 2.85, 13.96], [4.28, 2.85, 13.96], [0.0, 1.58, 14.07], [5.7, 4.12, 14.07], [2.85, 0.0, 14.97], [4.43, 2.85, 15.87], [1.27, 2.85, 15.87], [0.0, 4.28, 15.97], [0.0, 1.43, 15.97], [1.27, 0.0, 16.08], [4.43, 0.0, 16.08], [2.85, 2.85, 16.98], [5.7, 1.27, 17.88], [5.7, 4.43, 17.88], [4.28, 0.0, 17.99], [1.43, 0.0, 17.99], [2.85, 4.43, 18.1], [2.85, 1.27, 18.1], [5.7, 2.85, 19.0], [1.58, 0.0, 19.9], [4.12, 0.0, 19.9], [2.85, 1.43, 20.01], [2.85, 4.28, 20.01], [4.12, 2.85, 20.11], [1.58, 2.85, 20.11], [5.7, 5.64, 21.0], [2.85, 4.13, 21.94], [2.86, 1.56, 21.91], [1.42, 2.83, 22.0], [4.26, 2.87, 22.04], [5.64, 1.55, 22.05], [0.01, 4.09, 22.17], [2.94, 0.02, 23.12], [4.43, 2.78, 24.07], [1.27, 2.71, 23.81], [0.09, 4.18, 24.19], [5.66, 1.32, 23.86], [1.32, 0.11, 24.27], [4.58, 5.6, 24.19], [2.67, 2.8, 25.14], [0.99, 3.99, 25.89], [1.64, 5.6, 26.13], [2.77, 1.25, 26.21], [1.59, 5.62, 48.29], [0.52, 1.52, 48.56], [2.94, 3.96, 48.46], [4.37, 5.28, 47.9], [1.57, 2.86, 47.8], [0.22, 4.15, 47.8], [4.5, 2.64, 48.34], [3.12, 1.29, 47.63], [1.66, 2.64, 45.86], [0.26, 1.12, 45.46], [4.48, 5.51, 45.67], [3.11, 1.07, 45.69], [0.19, 4.22, 45.68], [1.7, 5.54, 45.54], [4.44, 2.65, 45.4], [3.02, 4.08, 45.34], [1.66, 2.62, 43.38], [3.1, 1.3, 43.63], [0.21, 4.05, 43.47], [1.54, 5.52, 43.46], [4.67, 2.65, 43.43], [0.21, 1.26, 43.4], [4.59, 5.51, 43.38], [3.11, 4.07, 43.27], [4.43, 2.68, 41.43], [2.97, 1.24, 41.32], [1.66, 5.49, 41.31], [2.88, 4.08, 41.27], [0.35, 1.23, 41.26], [1.63, 2.7, 41.22], [4.46, 5.45, 41.11], [0.19, 4.09, 41.2], [4.5, 2.68, 39.19], [3.11, 4.12, 39.27], [0.19, 1.2, 39.15], [1.64, 2.52, 39.12], [4.48, 5.69, 39.11], [3.1, 1.24, 39.08], [1.63, 5.6, 39.06], [0.18, 4.13, 38.95], [4.51, 5.45, 37.11], [3.06, 3.98, 37.0], [1.6, 2.65, 36.99], [0.22, 3.9, 36.95], [3.06, 1.37, 36.94], [4.5, 2.68, 36.9], [1.58, 5.47, 36.79], [0.2, 1.21, 36.87], [4.5, 5.5, 34.87], [0.23, 4.13, 34.96], [3.06, 1.19, 34.83], [4.35, 2.66, 34.8], [1.81, 5.51, 34.79], [3.03, 4.1, 34.75], [1.73, 2.65, 34.74], [0.27, 1.21, 34.63], [1.58, 5.53, 32.79], [0.11, 4.09, 32.62], [4.49, 2.63, 32.65], [0.03, 1.23, 32.63], [3.17, 4.08, 32.62], [4.48, 5.55, 32.59], [1.61, 2.58, 32.46], [3.04, 1.24, 32.62], [1.68, 5.54, 30.61], [0.25, 1.26, 30.63], [3.02, 4.08, 30.48], [4.49, 5.41, 30.42], [1.61, 2.84, 30.44], [0.23, 4.08, 30.5], [4.46, 2.76, 30.48], [3.01, 1.27, 30.21], [1.61, 2.6, 28.5], [0.24, 1.1, 28.54], [4.45, 5.56, 28.29], [3.21, 1.25, 28.2], [0.21, 3.95, 27.86], [1.64, 5.56, 27.92], [4.41, 2.66, 28.07], [3.15, 4.13, 28.46]], "largest_force_eV_per_A": 0.024}, "notes_on_the_results": {"warnings": ["MgAl₂O₄'s bare levels, and so the dipole, are those of its partly filled plane, and may be far from a real surface's. So may the line-up, where the crystals hardly bond.", "Alone, the slab of MgAl₂O₄ has rearranged, moving an atom of O by 2.8 Å. Its bare levels are that slab's, and the work is measured against it.", "The method joins the film to the table's slab again only where under 0.5 J/m² of work is left, so this joined cell is the search's own, and may not be the lowest. A lower one would have a higher work, and could have another line-up and dipole.", "The comparison with measurements had each search's own bare slabs and joined cell, so it doesn't test a work that is found this way.", "The comparison with measurements had no search of the whole zone, and took every spin–orbit shift from r²SCAN, so it doesn't test how the edges of Li₃TaO₄ are found here.", "Another pair of endings ties with the first, in this ranking or in the potential's alone, so its values could have come first."], "why_null": "Values of valence_offset_eV, conduction_offset_eV, work_of_separation_J_per_m2, shortest_distance_across_A, interface_dipole_eV, alignment, other_endings and bonding that aren't known to be sound are left out."}, "run_times": ["structure search with the learned potential PET-MAD and D3 (143 atoms): 775 s on 16 vCPUs (AMD EPYC).", "r²SCAN+rVV10 potentials and edges of a bulk crystal in our DFT code, 2 runs (14 to 32 atoms): 4 to 25 s each on 16 vCPUs (AMD EPYC).", "HSE06 band edges of a bulk crystal in our DFT code (14 atoms): 11 s on 16 vCPUs (Intel Xeon).", "HSE06 band edges of a bulk crystal in our DFT code (32 atoms): 13 s on 60 vCPUs (AMD EPYC).", "r²SCAN+rVV10 relaxation of a slab in our DFT code, 5 runs (63 to 143 atoms): 46 to 754 s each on 16 vCPUs (AMD EPYC, Intel Xeon).", "r²SCAN+rVV10 single point of a slab in our DFT code, 5 runs (63 to 143 atoms): 26 to 144 s each on 16 vCPUs (AMD EPYC, Intel Xeon).", "r²SCAN+rVV10 single point of the table's slab in our DFT code (63 atoms): 21 s on 16 vCPUs (AMD EPYC).", "HSE06 band edges of MgAl₂O₄, at listed points and over the zone, in our DFT code (14 atoms): 17 s on 16 vCPUs (AMD EPYC).", "HSE06 band edges of Li₃TaO₄, at listed points and over the zone, in our DFT code (32 atoms): 23 s on 16 vCPUs (AMD EPYC).", "HSE06 band edges of Li₃TaO₄ over the zone, without and with spin–orbit coupling, each started from r²SCAN, in our DFT code (32 atoms): 456 s on 60 vCPUs (Intel Xeon)."]}